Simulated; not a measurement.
{"property": "local vibrational modes of a defect", "host": "3C-SiC", "formula": "SiC", "defect": "an interstitial Si", "symbol": "Si_i", "charge": "+2", "space_group_of_the_host": "F-43m", "series": ["Local modes of an interstitial atom in 3C-SiC", "Local modes of Si_i in 3C-SiC, by charge", "Local modes of Si_i(+2) across hosts"], "method": "Every value is calculated by DFT, and not measured, in the plane-wave PAW program VASP 6.6.1, and is in the meta-GGA r²SCAN unless it's under another method's name. The cell has 90 sites, on the lattice of r²SCAN in our DFT code, with one mean-value k-point, a cutoff of 500 eV and the PAW files C_GW_new and Si. Its charge has a uniform background, and its forces no correction for that. Each run began with a rough one in PBEsol, from neutral atoms, whose mismatch in charge can set off a BRMIX warning there. The form and spin that it starts from were the lowest at this charge in HSE06, in a search of many sites, shapes and spins in our DFT code, in which this charge is stable for some Fermi levels. That leaves out states whose carrier spreads into the host's bands. Such a search misses a lower form in about 4% of cases. r²SCAN relaxed that start, and moved the light atom (Si#1) by ±0.02 Å along three axes. The other force constants began as the perfect supercell's in r²SCAN, with guessed springs for new bonds. Those that a local mode needs were then calculated, by further moves along it, until at least 95% of it lay along calculated moves. That analysis is by our own code. To compare methods, the screened hybrid HSE06 and the GGAs PBEsol and RPBE were each set to relax the defect in that cell, and to move one light atom there along its stiffest axis. All keep that one lattice. Each method's own would change its values. There is no dispersion term, spin–orbit coupling, temperature or zero-point expansion of the lattice.", "lab_check": "For modes of heavier atoms, r²SCAN passed a check against 45 measured lines in semiconductors, with none in an oxide. It found no mode for one. Its harmonic values of the rest were 2.0% off on average and 9% at worst, and its changes between defects in one host were 8% off, with the right sign in 269 of the 270 that were over 3%. HSE06 was about 2% off, and PBEsol and RPBE 3 to 4% too low. Over both H and heavier atoms, 45 isotope shifts were 4.6% off. Most of the measured lines were read in abstracts, reviews and tables, and no mode in a gap of the host's bands was among them.", "known_error": "In 95 defects in oxides, nitrides and other crystals with wide gaps, a cell of about twice this size changed local modes by 0.5% on average and 2.6% at most, but for one that relaxed otherwise. A 2×2×2 k-mesh changed those of about 120 defects by 0.2% on average and 3% at most. Harder PAW files at 950 eV changed 115 defects' modes by 0.5% on average and 7% at most. Moving every atom changed three defects' by at most 0.2%. A mode near a band's edge can count as local in one cell and not in another, and one can be missed if it's weakly localised, above all in a gap, or if it lies mostly on a displaced neighbour. Under 1,000 cm⁻¹ HSE06's values, which come from its forces, are now and then rough. ", "definitions": "A local mode here lies outside the perfect crystal's phonon bands (over 1% above their top, or in a gap and 2.5% clear of them), and has at least 30% of its kinetic energy on the light atoms and their neighbours. The defect's other atoms may have modes of their own, which are given apart, and only where they were calculated and lie over 2% above the bands. The point group is that of the atoms within about 3 Å of the defect, to 0.05 Å. Modes that it makes degenerate are given as one, at their mean, since the cell's shape and its k-points can split them, and can lower the point group too. Wavenumbers are harmonic unless they're called anharmonic, and are for each element's commonest isotope. Whether a mode shows in infrared absorption or Raman scattering isn't calculated. A light atom's force constants and own wavenumbers are with every other atom held, along its three principal axes, and aren't lines of a spectrum. Its quartiles are those of the wavenumbers among which its kinetic energy along that axis is shared once all atoms move. Inside the host's bands these are rough, since they rest mostly on the perfect crystal's force constants, and are no sharp lines. A small v is a vacancy.", "notes": ["In the search another spin lay within about 0.1 eV, so its spin is undecided.", "At this structure r²SCAN puts a net spin of 0 μB lower, by 0.03 eV, so this may not be its lowest state."], "structure_in_r²SCAN": {"shape": "One Si lies between the sites, with 4 C at 1.83 to 1.84 Å and 6 Si at 2.38 Å.", "point_group": "Td", "atoms_Å": {"Si#1": "0.000 0.000 0.000", "C#2": "1.061 -1.058 1.057", "C#3": "-1.062 1.056 1.059", "C#4": "-1.064 -1.059 -1.055", "C#5": "1.065 1.057 -1.059", "Si#6": "0.001 -0.002 -2.376", "Si#7": "0.004 2.377 0.000", "Si#8": "-0.002 -2.379 0.000", "Si#9": "-0.001 0.000 2.380", "Si#10": "-2.383 -0.002 0.004", "Si#11": "2.384 0.001 -0.002"}, "largest_force_left_eV/Å": 0.006}, "electrons_in_r²SCAN": {"net_spin_μB": 2, "least_gap_within_one_spin_at_the_k_point_eV": 0.42, "energies_of_other_net_spins_above_it_unrelaxed_eV": {"0 μB, with every electron paired (opposed spins weren't tried, and may lie lower)": -0.03, "4 μB": 2.98}}, "top_of_the_host's_phonon_bands_in_r²SCAN": "965 cm⁻¹, from the force constants of a perfect cell of 216 sites. Those lack the long-range field of the longest longitudinal optical waves, which may lie higher, or in a gap. Without that field a gap among the optical bands can also close, and a mode in it then isn't listed.", "local_modes": "In r²SCAN none was found about Si#1, whose motion is shared among the host's own modes, or only weakly localised.", "light_atoms_in_r²SCAN": [{"atom": "Si#1", "neighbours_Å": {"C#2": 1.833, "C#3": 1.834, "C#4": 1.835, "C#5": 1.837, "Si#6": 2.376, "Si#7": 2.377, "Si#8": 2.379, "Si#9": 2.38, "Si#10": 2.383, "Si#11": 2.384}, "principal_axes": [{"axis": "-0.98 0.17 -0.08", "force_constant_eV/Å²": 28.2, "own_wavenumber_cm⁻¹": 524, "quartiles_cm⁻¹": [320, 400, 610]}, {"axis": "0.16 0.99 0.05", "force_constant_eV/Å²": 27.3, "own_wavenumber_cm⁻¹": 515, "quartiles_cm⁻¹": [300, 400, 570]}, {"axis": "0.09 0.03 -1.00", "force_constant_eV/Å²": 26.2, "own_wavenumber_cm⁻¹": 505, "quartiles_cm⁻¹": [290, 400, 530]}]}], "own_wavenumber_of_Si#1_along_its_stiffest_axis": {"by_method_cm⁻¹": {"r²SCAN": 524, "HSE06": 531, "PBEsol": 527, "RPBE": 525}, "methods'_range_as_%_of_their_mean": 1.4}, "bonds_by_method_Å": {"mean from Si#1 to C#2, C#3, C#4 and C#5": {"r²SCAN": 1.835, "HSE06": 1.831, "PBEsol": 1.836, "RPBE": 1.839}}, "host_crystal": {"primitive_cell_Å": ["2.1783 -2.1783 0.0000", "-2.1783 0.0000 -2.1783", "2.1783 2.1783 0.0000"], "supercell_matrices": {"90 sites": [[1, 2, 4], [-1, 3, 1], [-4, -3, -2]]}}, "run_times": ["r²SCAN relaxation, force constants and local modes, in VASP, in the small cell (91 atoms): 1,768 s on 16 vCPUs (AMD EPYC).", "HSE06 relaxation and displacements, in VASP, in the small cell (91 atoms): 895 s on 32 vCPUs (Intel Xeon).", "PBEsol relaxation and displacements, in VASP, in the small cell (91 atoms): 294 s on 16 vCPUs (AMD EPYC).", "RPBE relaxation and displacements, in VASP, in the small cell (91 atoms): 301 s on 16 vCPUs (Intel Xeon).", "r²SCAN single point at another spin, in VASP, in the small cell, 2 runs (91 atoms): 43 to 83 s each on 16 vCPUs (AMD EPYC, Intel Xeon)."]}